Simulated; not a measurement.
{"material": "P4/mmm NbIr(100) on Pbam Bi₂Al₄O₉(010)", "family": "metals on semiconductors and insulators", "design": {"substrate": "Bi2Al4O9", "film": "NbIr", "fit": 1}, "method": "One abrupt interface between two stoichiometric slabs in vacuum, at 0 K, with the film strained to the substrate. Indices are on the axes of each space group's standard setting. Each crystal was relaxed beforehand in r²SCAN+rVV10 in VASP. The learned potential PET-MAD ranked its faces and endings, and with D3 chose the arrangement, and but for magnetic metals and some other magnets set the film's thinning and inner displacements and each slab's far face, which DFT holds as they are. r²SCAN+rVV10 in our DFT code (PAW, 480 eV, dipole correction) relaxed up to 6 Å on each side of the interface, and the same atoms of each slab alone, for up to three pairs of endings. The values are those of the pair with the highest work of separation less the cost of its two cuts, which is the potential's less what the bare slabs gain in DFT. Band edges are those of the unstrained bulk crystals in HSE06, plus any spin–orbit shift from r²SCAN in VASP, lined up by the atoms' potentials in each slab's middle, and followed to the interface along any field there.", "check_against_measurements": {"summary": "The barriers were compared with published measurements on 249 pairs, whatever face was measured and with a pair's two barriers related by its measured gap, and were 0.45 eV off for electrons and 0.53 for holes (root mean square), with the largest misses on wide gaps. Their differences between two substrates under one metal beat predicting none, though for electrons only narrowly without the gaps of over 5 eV, but those between two metals on one substrate didn't: they were 0.44 eV off against 0.38, though 70% of those measured at 0.2 eV or more had the right sign. The works were compared with those of 62 pairs, mostly from liquid drops on ceramics or glass and then raised by 28% (the median by which the solid metals' calculated surface energies exceed their liquids' measured surface tensions), and were 0.76 J/m² too high on average, most of all on nitrides, SiC and diamond, and their differences were worse than predicting none (1.04 against 0.54 J/m²). The dipole is unchecked. Where two metals' barriers were calculated to differ by 0.65 eV or more, the measured difference was typically a third of that, so a ranking of metals is the calculation's, and may not hold in real contacts. The 25 electron barriers that were calculated at 0.6 eV or less, with 1.5 eV or more for holes, were 0.5 eV too low on average. About a fifth of the library was added after this comparison: most of its magnets, ordered alloys and semimetals, every crystal of over 24 atoms, and those with Pr, Nd or a noble gas. Eleven electron barriers with those metals, seven of them Cr's, were then 0.77 eV off, or 0.43 without Cr on BN, which was 2.2 eV too low. Three more were stopped unfinished.", "properties": {"electron barrier": {"bar": "missed, with an error in a change of substrate of 0.63 eV, against a bar of 0.40 and 1.31 for predicting no change", "least_change_taken_as_resolved": "0.65 eV"}, "hole barrier": {"bar": "missed, with an error in a change of substrate of 0.80 eV, against a bar of 0.40 and 1.71 for predicting no change", "least_change_taken_as_resolved": "0.8 eV"}}, "failed": {"a barrier's change between two metals on one substrate": "an error of 0.44 eV, against a bar of 0.40 and 0.38 for predicting no change", "work of separation": "an error in a change of 1.04 J/m², against a bar of 0.45 and 0.54 for predicting no change"}}, "known_limit": "Against measurements of liquid metals on crystals with a gap, this method's works of separation did worse than predicting no change. They are those of ideal, clean faces, and can be many times the measured ones, above all on diamond, SiC and nitrides.", "warnings": ["Only those faces of Bi₂Al₄O₉ that have small cells were tried, so it may have one of lower energy.", "Nothing tests how far the two crystals would react in time, or whether this interface could be grown. Other faces, endings or oxygen contents can give very different values."], "caution": "Some of these results are doubtful; see the notes after them.", "substrate": {"formula": "Bi2Al4O9", "space_group": "Pbam", "lattice_lengths_A": [7.695, 8.102, 5.677], "face": "(010)", "cells_in_the_ending": 1, "outer_planes_before_relaxing": "Bi, O₂ at 0.3 Å, Al at 1.4 Å, O₂ at 2.1 Å", "on_the_relaxed_bare_face": "each element's outermost atom lies at a depth of 0.0 Å for Bi, 0.3 Å for O and 1.5 Å for Al", "hse06_gap_eV": 3.86, "r2scan_rvv10_gap_without_spin_orbit_coupling_eV": 3.17, "spin_orbit_coupling_included": true, "bare_ionisation_energy_eV": 6.43, "bare_electron_affinity_eV": 2.57}, "film": {"formula": "NbIr", "space_group": "P4/mmm", "lattice_lengths_A": [2.853, 2.853, 3.857], "face": "(100)", "cells_in_the_ending": 1, "outer_planes_before_relaxing": "Nb, Ir at 1.4 Å, Nb at 2.9 Å", "on_the_relaxed_bare_face": "each element's outermost atom lies at a depth of 0.0 Å for Nb and 1.2 Å for Ir", "note": "The lattice lengths are the unstrained crystal's, and the bare levels the strained film's.", "bare_work_function_eV": 3.8}, "fit": "4 cells of NbIr(100) on 1 of Bi₂Al₄O₉(010), with [010] along [001], in 43.7 Å² and 115 atoms; the film is strained by −0.2% and −0.5% in the plane and +0.4% along its normal", "values": {"electron_barrier_eV": 0.43, "hole_barrier_eV": 3.43, "work_of_separation_J_per_m2": 2.51, "shortest_distance_across_A": 2.03, "interface_dipole_eV": 0.8}, "standard_errors": {}, "definitions": {"electron_barrier_eV": "The substrate's conduction edge less the Fermi level.", "hole_barrier_eV": "The Fermi level less the substrate's valence edge.", "work_of_separation_J_per_m2": "The energy to part the interface into two relaxed slabs, with the film still strained.", "shortest_distance_across_A": "The shortest distance between an atom of the substrate and one of the film.", "interface_dipole_eV": "How far joining raises the film's levels against the substrate's, from where a common vacuum level puts them."}, "search": ["the learned potential PET-MAD, with D3's dispersion, relaxed 32 placings of 2 pairs of endings, and has a work of separation of 2.85 J/m² for this one", "Bi₂Al₄O₉ ends, before relaxing and in one cell of its face, in Bi, O₂ at 0.3 Å, Al at 1.4 Å, O₂ at 2.1 Å", "NbIr ends, before relaxing and in one cell of its face, in Nb, Ir at 1.4 Å, Nb at 2.9 Å", "NbIr's (100) is (110) on the fcc-like axes that are often used for it"], "other_endings": [], "bonding": "shortest distance across 2.03 Å (Nb–O, the film's atom first); contacts within 1.17 times their covalent radii and 0.7 Å of both atoms' shortest: Nb–O 13.7 per nm² at 2.03–2.68 Å, Ir–Bi 2.3 per nm² at 2.76 Å", "structure": {"cell_A": [[5.677, 0.0, 0.0], [0.0, 7.695, 0.0], [0.0, 0.0, 50.4]], "symbols": "Bi O O Al O O Al Al O O O Al Bi O O O O Bi Al O O Al Al O O O Al Bi O O O O Bi Al O O Al Al O O O Al Bi O O O O Bi Al O O Al Al O O O Al Bi O O O O Bi Al O O Al Al O O O Al O O Bi Ir Nb Ir Nb Ir Nb Ir Nb Ir Nb Ir Nb Ir Nb Ir Nb Ir Nb Ir Nb Ir Nb Ir Nb Ir Nb Ir Nb Ir Nb Ir Nb Ir Nb Ir Nb Ir Nb Ir Nb", "substrate_atoms": 75, "positions_from_the_learned_potential_A": [[5.57, 1.95, 7.68], [1.67, 2.85, 7.92], [4.44, 3.17, 8.85], [2.82, 2.62, 9.21], [2.89, 0.83, 9.5], [0.07, 0.73, 9.43], [4.26, 7.64, 10.37], [1.49, 7.62, 10.36], [2.35, 3.44, 10.68], [0.03, 6.53, 10.82], [2.86, 6.43, 10.74], [2.77, 4.88, 11.58], [0.13, 2.69, 11.57], [1.45, 0.92, 11.92], [4.27, 0.93, 11.91], [4.23, 4.78, 12.61], [1.39, 4.86, 12.7], [5.62, 6.42, 12.97], [2.87, 1.15, 12.99], [2.83, 2.78, 13.62], [0.0, 2.75, 13.75], [1.48, 3.85, 14.31], [4.2, 3.85, 14.31], [2.84, 0.0, 14.31], [0.0, 4.95, 14.86], [2.84, 4.91, 15.01], [2.84, 6.55, 15.62], [0.0, 1.28, 15.65], [1.42, 2.87, 15.98], [4.26, 2.87, 15.98], [4.26, 6.72, 16.69], [1.42, 6.72, 16.69], [0.0, 5.13, 17.02], [2.84, 2.7, 17.05], [2.84, 1.06, 17.65], [0.0, 1.1, 17.8], [4.2, 0.0, 18.36], [1.48, 0.0, 18.36], [2.84, 3.85, 18.36], [0.0, 6.59, 18.91], [2.84, 6.64, 19.06], [2.84, 4.99, 19.67], [0.0, 2.56, 19.7], [1.42, 0.97, 20.03], [4.26, 0.97, 20.03], [4.26, 4.82, 20.74], [1.42, 4.82, 20.74], [0.0, 6.41, 21.07], [2.84, 1.14, 21.1], [2.84, 2.79, 21.7], [0.0, 2.75, 21.86], [1.48, 3.85, 22.41], [4.2, 3.85, 22.41], [2.84, 0.0, 22.41], [5.68, 4.93, 23.04], [2.84, 4.9, 23.12], [2.84, 6.53, 23.71], [0.0, 1.28, 23.63], [1.41, 2.84, 24.05], [4.27, 2.84, 24.04], [4.22, 6.67, 24.87], [1.46, 6.67, 24.87], [5.67, 5.02, 25.17], [2.84, 2.74, 25.08], [2.84, 1.16, 25.89], [0.0, 1.12, 25.79], [4.27, 0.06, 26.34], [1.41, 0.06, 26.34], [2.86, 4.14, 26.1], [5.68, 6.87, 27.27], [2.84, 6.9, 27.36], [2.84, 5.07, 27.49], [4.24, 4.99, 28.55], [1.45, 4.99, 28.55], [0.01, 1.78, 28.59], [0.02, 5.65, 42.72], [4.27, 7.58, 41.56], [0.01, 5.65, 40.01], [4.27, 7.58, 38.58], [0.01, 5.65, 37.14], [4.27, 7.57, 35.71], [0.01, 5.67, 34.25], [4.26, 7.65, 32.78], [0.01, 5.72, 31.41], [4.35, 6.92, 29.42], [0.02, 1.8, 42.72], [4.27, 3.73, 41.56], [0.01, 1.8, 40.01], [4.27, 3.73, 38.58], [0.01, 1.8, 37.14], [4.27, 3.73, 35.71], [0.01, 1.76, 34.27], [4.26, 3.68, 32.88], [0.01, 1.74, 31.33], [4.21, 3.75, 30.13], [2.85, 5.65, 42.72], [1.43, 7.58, 41.56], [2.85, 5.65, 40.01], [1.43, 7.58, 38.58], [2.85, 5.65, 37.14], [1.43, 7.57, 35.71], [2.85, 5.7, 34.27], [1.43, 7.65, 32.78], [2.84, 5.75, 31.44], [1.34, 6.91, 29.41], [2.85, 1.8, 42.72], [1.43, 3.73, 41.56], [2.85, 1.8, 40.01], [1.43, 3.73, 38.58], [2.85, 1.8, 37.14], [1.43, 3.73, 35.71], [2.85, 1.77, 34.3], [1.43, 3.68, 32.88], [2.85, 1.15, 30.83], [1.48, 3.75, 30.13]], "relaxed_positions_A": [[5.57, 1.95, 7.68], [1.67, 2.85, 7.92], [4.44, 3.17, 8.85], [2.82, 2.62, 9.21], [2.89, 0.83, 9.5], [0.07, 0.73, 9.43], [4.26, 7.64, 10.37], [1.49, 7.62, 10.36], [2.35, 3.44, 10.68], [0.03, 6.53, 10.82], [2.86, 6.43, 10.74], [2.77, 4.88, 11.58], [0.13, 2.69, 11.57], [1.45, 0.92, 11.92], [4.27, 0.93, 11.91], [4.23, 4.78, 12.61], [1.39, 4.86, 12.7], [5.62, 6.42, 12.97], [2.87, 1.15, 12.99], [2.83, 2.78, 13.62], [0.0, 2.75, 13.75], [1.48, 3.85, 14.31], [4.2, 3.85, 14.31], [2.84, 0.0, 14.31], [0.0, 4.95, 14.86], [2.84, 4.91, 15.01], [2.84, 6.55, 15.62], [0.0, 1.28, 15.65], [1.42, 2.87, 15.98], [4.26, 2.87, 15.98], [4.26, 6.72, 16.69], [1.42, 6.72, 16.69], [0.0, 5.13, 17.02], [2.84, 2.7, 17.05], [2.84, 1.06, 17.65], [0.0, 1.1, 17.8], [4.2, 0.0, 18.36], [1.48, 0.0, 18.36], [2.84, 3.85, 18.36], [0.0, 6.59, 18.91], [2.84, 6.64, 19.06], [2.84, 4.99, 19.67], [0.0, 2.56, 19.7], [1.42, 0.97, 20.03], [4.26, 0.97, 20.03], [4.26, 4.82, 20.74], [1.42, 4.82, 20.74], [0.0, 6.41, 21.07], [2.84, 1.14, 21.1], [2.84, 2.79, 21.7], [0.0, 2.75, 21.86], [1.48, 3.85, 22.41], [4.2, 3.85, 22.41], [2.84, 0.0, 22.41], [5.68, 4.96, 23.01], [2.84, 4.9, 23.1], [2.84, 6.53, 23.71], [0.0, 1.29, 23.7], [1.42, 2.85, 24.04], [4.25, 2.85, 24.04], [4.22, 6.72, 24.83], [1.46, 6.72, 24.83], [5.68, 5.12, 25.22], [2.84, 2.76, 25.11], [2.84, 1.19, 25.91], [-0.0, 1.18, 25.83], [4.26, 0.07, 26.36], [1.41, 0.07, 26.36], [2.84, 4.18, 26.11], [5.67, 6.77, 27.09], [2.84, 6.92, 27.36], [2.84, 5.11, 27.52], [4.21, 4.99, 28.62], [1.48, 5.0, 28.62], [0.01, 1.66, 28.68], [0.02, 5.52, 42.78], [4.27, 7.45, 41.62], [0.01, 5.52, 40.07], [4.27, 7.45, 38.64], [0.01, 5.52, 37.2], [4.27, 7.44, 35.77], [0.01, 5.52, 34.36], [4.26, 7.51, 32.9], [0.01, 5.59, 31.53], [4.31, 6.83, 29.59], [0.02, 1.67, 42.78], [4.27, 3.6, 41.62], [0.01, 1.67, 40.07], [4.27, 3.6, 38.64], [0.01, 1.67, 37.2], [4.27, 3.59, 35.77], [0.01, 1.64, 34.36], [4.28, 3.55, 32.96], [0.01, 1.62, 31.44], [4.22, 3.68, 30.17], [2.85, 5.52, 42.78], [1.43, 7.45, 41.62], [2.85, 5.52, 40.07], [1.43, 7.45, 38.64], [2.85, 5.52, 37.2], [1.43, 7.44, 35.77], [2.85, 5.54, 34.37], [1.44, 7.5, 32.9], [2.85, 5.58, 31.59], [1.39, 6.83, 29.6], [2.85, 1.67, 42.78], [1.43, 3.6, 41.62], [2.85, 1.67, 40.07], [1.43, 3.6, 38.64], [2.85, 1.67, 37.2], [1.43, 3.59, 35.77], [2.85, 1.66, 34.37], [1.42, 3.55, 32.96], [2.85, 1.15, 31.04], [1.46, 3.69, 30.17]], "largest_force_eV_per_A": 0.037}, "notes_on_the_results": {"warnings": ["The joined cell has rearranged, moving an atom of Bi in Bi₂Al₄O₉ by 3.0 Å, and another search could end elsewhere.", "The crystals have begun to react or mix, and the values include that. These atoms have lost at least half of their shortest bonds to their own crystal, and are bonded to the other: 1 Bi of Bi₂Al₄O₉ (from O to Ir)."]}, "run_times": ["structure search with the learned potential PET-MAD and D3 (115 atoms): 629 s on 16 vCPUs (AMD EPYC).", "r²SCAN+rVV10 potentials and edges of a bulk crystal in our DFT code (30 atoms): 7 s on 16 vCPUs (AMD EPYC).", "HSE06 band edges of a bulk crystal in our DFT code (30 atoms): 16 s on 60 vCPUs (AMD EPYC).", "r²SCAN+rVV10 relaxation of a slab in our DFT code, 3 runs (40 to 115 atoms): 52 to 516 s each on 16 vCPUs (AMD EPYC, Intel Xeon).", "r²SCAN+rVV10 single point of a slab in our DFT code, 3 runs (40 to 115 atoms): 47 to 285 s each on 16 vCPUs (AMD EPYC, Intel Xeon)."]}